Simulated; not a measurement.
{"formula": "Y2Ru3Ir", "space_group": "P6_3/mmc", "property": "Bader charges", "method": {"name": "r²SCAN, with Bader's analysis of the density", "program": "our DFT code", "known_error": "In our tests on over 100 crystals, our DFT code's and VASP's mean charges of an element differed by 0.01 e in the median, and by about 0.3 e at most, in perchlorates, where our DFT code's match a calculation with all the electrons."}, "notes": ["A Bader charge is not an oxidation state: in a salt it's usually smaller, and in an alloy it also counts how the atoms share the space.", "Our own script averages the atoms' charges, and gives any maximum of the density on a bond between two like atoms of a non-metal or metalloid to those atoms.", "Electrons between the atoms, as in an electride, count as an atom's unless the density has a maximum there.", "The values leave out spin–orbit coupling."], "caution": "The crystal's structure or ground state is in some doubt; see the notes after the results.", "structure": {"cell": {"a": 5.216, "c": 8.989}, "sites": [["Y", "4f", "1/3", "2/3", 0.0697], ["Ru", "6h", 0.829, 0.658, 0.25], ["Ir", "2a", 0, 0, 0]], "relaxed_in": "r²SCAN", "starting_structure": "a guess, made by putting other elements into another crystal's structure, and relaxing or resizing it with learned potentials"}, "values": {"mean_charges_e": {"Y": 1.65, "Ru": -0.68, "Ir": -1.26}, "mean_basin_volumes_Å3": {"Y": 14.1, "Ru": 18.6, "Ir": 21.9}}, "ground_state": {"method": "r²SCAN", "program": "our DFT code", "energy_above_hull_meV_per_atom": 0, "magnetic_order": "none"}, "notes_on_the_results": {"notes": ["The remaining notes are on the crystal's structure and ground state.", "Learned potentials relaxed some other structures of this formula and put them higher, and DFT didn't calculate them, so one may still be lower."]}, "run_times": {"this_property": ["Our DFT code, r²SCAN single point with Bader charges (12 atoms, 600 k-points): 23 s on 4 vCPUs (AMD EPYC)."]}}